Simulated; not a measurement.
{"series": "Interstitials at the ⟨100⟩ edge dislocation in W", "what_changes": "the defect", "about": "These values are gathered from the members' own records, and the series may have further members that aren't given here. A pair of members is compared in the methods that have both. The methods disagree on it if two put it in opposite orders, each by more than any stated margin, and it's otherwise too close to tell if one is within that margin. Signs are counted likewise. A percentage is null where the mean size is within the margin. Agreement between methods doesn't show that they're right.", "quantities": [{"quantity": "the binding energy at the best place found, in eV (positive for attraction)", "methods_and_checks": ["Plane-wave PAW DFT, on periodic arrays of dislocations 1 to 4 nm apart. PBEsol relaxed the structures, or RPBE those of Fe, Co and Ni, and the other methods are single points. This kind of calculation narrowly missed its check against measurements. r²SCAN gave 9 of 13 bindings within a factor of 1.5 (median error 18%), while H in Al, N in Fe, O in Ta and Ag in Al were 36 to 70% too weak. Differences between like cases had 13 of 16 signs right, but a median error of 53%, where 50% was allowed. That covers only the hosts Al, Fe, Ni, Cu, Ag, Ta and W."], "members": [{"member": "H", "PBEsol": 1.29, "r²SCAN": 1.33, "RPBE": 1.22}, {"member": "He", "PBEsol": 3.79, "r²SCAN": 3.99, "RPBE": 3.88}, {"member": "B", "PBEsol": 3.9, "r²SCAN": 4.0, "RPBE": 3.61}, {"member": "C", "PBEsol": 3.02, "r²SCAN": 3.14, "RPBE": 2.86}, {"member": "N", "PBEsol": 3.2, "r²SCAN": 3.4, "RPBE": 3.15}, {"member": "O", "PBEsol": 4.07, "r²SCAN": 4.3, "RPBE": 3.96}, {"member": "F", "PBEsol": 4.87, "r²SCAN": 5.07, "RPBE": 4.88}, {"member": "S", "PBEsol": 7.87, "r²SCAN": 8.03, "RPBE": 7.48}, {"member": "Cl", "PBEsol": 7.83, "r²SCAN": 8.04, "RPBE": 7.53}, {"member": "W", "note": "Its record lists doubts.", "PBEsol": 11.15, "r²SCAN": 11.52, "RPBE": 10.79}], "agreement": {"margin": 0.03, "all methods": {"on_each_member's_sign": {"agree": 10, "disagree": 0}, "on_each_pair's_order": {"agree": 43, "disagree": 2}}, "r²SCAN against PBEsol": {"on_each_member's_sign": {"agree": 10, "disagree": 0}, "on_each_pair's_order": {"agree": 43, "disagree": 0, "too_close_to_tell": 2}, "mean_difference": 0.183, "mean_absolute_difference_as_percent_of_the_mean_size": 3.6, "mean_absolute_difference_in_changes_between_members_as_percent_of_their_mean_size": 3.0}, "RPBE against PBEsol": {"on_each_member's_sign": {"agree": 10, "disagree": 0}, "on_each_pair's_order": {"agree": 43, "disagree": 2}, "mean_difference": -0.163, "mean_absolute_difference_as_percent_of_the_mean_size": 3.6, "mean_absolute_difference_in_changes_between_members_as_percent_of_their_mean_size": 5.9}}}]}